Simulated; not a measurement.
{"series": "Adsorption of the compounds SiX4 on bare MgO(100), beyond DFT", "what_changes": "the ligands", "about": "These values are gathered from the members' own records, and the series may have further members that aren't given here. A pair of members is compared in the methods that have both. The methods disagree on it if two put it in opposite orders, each by more than any stated margin, and it's otherwise too close to tell if one is within that margin. Signs are counted likewise. A percentage is null where the mean size is within the margin. Agreement between methods doesn't show that they're right.", "quantities": [{"quantity": "adsorption energy, in eV", "methods_and_checks": ["Plane-wave PAW DFT, with one adsorbate in a periodic slab's cell. A learned potential proposed the poses, r²SCAN+rVV10 relaxed the best, and the other functionals took its lowest structure, which they relaxed again on metals and left as it was elsewhere, so another form may be lower in them. Each value is for the lowest structure found in which the adsorbate stays whole, counted from the clean slab and the free adsorbate, and is negative for binding. A member that reacted in every start, or in effect in its lowest structure, is missing. Reactions weren't searched for and no barrier was calculated, so a member with no remark on a lower product may be only metastable too. Members can also differ in their cell, as each one's coverage shows, and unlike surfaces in their slab's thickness and in how fully they're ended. The methods beyond DFT are single points on r²SCAN+rVV10's structures. The RPA takes the whole slab and PBEsol's orbitals, and rSE adds renormalised single excitations. A CCSD(T)-corrected value is RPA+rSE's on the slab, or failing that r²SCAN+rVV10's, plus CCSD(T)'s difference from it on a capped cluster."], "members": [{"member": "SiH4", "note": "0.7 per nm²; no bond to the surface; in r²SCAN+rVV10 its class is unchecked against measurements; in RPA+rSE its class is unchecked against measurements; a value beyond DFT has a doubt", "RPA+rSE": -0.31, "RPA": -0.16, "r²SCAN+rVV10": -0.34, "rev-vdW-DF2": -0.25, "RPBE-D3": -0.45, "HSE06-D3": -0.48, "ωB97M-V": -0.35}, {"member": "SiCl4", "note": "0.7 per nm²; Si bonded to the surface's O at 1.65 Å, with 1 Mg–O bond of the slab opened; in r²SCAN+rVV10 its class is unchecked against measurements; in RPA+rSE its class is unchecked against measurements", "RPA+rSE": -1.4, "RPA": -1.16, "r²SCAN+rVV10": -1.56, "rev-vdW-DF2": -1.27, "RPBE-D3": -1.39, "HSE06-D3": -2.01, "ωB97M-V": -1.61}], "agreement": {"margin": 0.05, "all methods": {"on_each_member's_sign": {"agree": 2, "disagree": 0}, "on_each_pair's_order": {"agree": 1, "disagree": 0}}, "RPA against RPA+rSE": {"on_each_member's_sign": {"agree": 2, "disagree": 0}, "on_each_pair's_order": {"agree": 1, "disagree": 0}, "mean_difference": 0.195, "mean_absolute_difference_as_percent_of_the_mean_size": 22.8, "mean_absolute_difference_in_changes_between_members_as_percent_of_their_mean_size": 8.3}, "r²SCAN+rVV10 against RPA+rSE": {"on_each_member's_sign": {"agree": 2, "disagree": 0}, "on_each_pair's_order": {"agree": 1, "disagree": 0}, "mean_difference": -0.095, "mean_absolute_difference_as_percent_of_the_mean_size": 11.1, "mean_absolute_difference_in_changes_between_members_as_percent_of_their_mean_size": 11.9}, "rev-vdW-DF2 against RPA+rSE": {"on_each_member's_sign": {"agree": 2, "disagree": 0}, "on_each_pair's_order": {"agree": 1, "disagree": 0}, "mean_difference": 0.095, "mean_absolute_difference_as_percent_of_the_mean_size": 11.1, "mean_absolute_difference_in_changes_between_members_as_percent_of_their_mean_size": 6.4}, "RPBE-D3 against RPA+rSE": {"on_each_member's_sign": {"agree": 2, "disagree": 0}, "on_each_pair's_order": {"agree": 1, "disagree": 0}, "mean_difference": -0.065, "mean_absolute_difference_as_percent_of_the_mean_size": 8.8, "mean_absolute_difference_in_changes_between_members_as_percent_of_their_mean_size": 13.8}, "HSE06-D3 against RPA+rSE": {"on_each_member's_sign": {"agree": 2, "disagree": 0}, "on_each_pair's_order": {"agree": 1, "disagree": 0}, "mean_difference": -0.39, "mean_absolute_difference_as_percent_of_the_mean_size": 45.6, "mean_absolute_difference_in_changes_between_members_as_percent_of_their_mean_size": 40.4}, "ωB97M-V against RPA+rSE": {"on_each_member's_sign": {"agree": 2, "disagree": 0}, "on_each_pair's_order": {"agree": 1, "disagree": 0}, "mean_difference": -0.125, "mean_absolute_difference_as_percent_of_the_mean_size": 14.6, "mean_absolute_difference_in_changes_between_members_as_percent_of_their_mean_size": 15.6}}}]}